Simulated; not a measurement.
{"material": "Cmc2₁ MoP₂(010) on Pmn2₁ Cu₂CdSiSe₄(110)", "family": "metals on semiconductors and insulators", "design": {"substrate": "Cu2CdSiSe4", "film": "MoP2", "fit": 1}, "method": "One abrupt interface between two stoichiometric slabs in vacuum, at 0 K, with the film strained to the substrate. Indices are on the axes of each space group's standard setting. Each crystal was relaxed beforehand in r²SCAN+rVV10 in VASP. The learned potential PET-MAD ranked its faces and endings, and with D3 chose the arrangement, and but for magnetic metals and some other magnets set the film's thinning and inner displacements and each slab's far face, which DFT holds as they are. r²SCAN+rVV10 in our DFT code (PAW, 480 eV, dipole correction) relaxed up to 6 Å on each side of the interface, and the same atoms of each slab alone, for up to three pairs of endings. The values are those of the pair with the highest work of separation less the cost of its two cuts, which is the potential's less what the bare slabs gain in DFT. Band edges are those of the unstrained bulk crystals in HSE06, plus any spin–orbit shift from r²SCAN in VASP, lined up by the atoms' potentials in each slab's middle, and followed to the interface along any field there.", "check_against_measurements": {"summary": "The barriers were compared with published measurements on 249 pairs, whatever face was measured and with a pair's two barriers related by its measured gap, and were 0.45 eV off for electrons and 0.53 for holes (root mean square), with the largest misses on wide gaps. Their differences between two substrates under one metal beat predicting none, though for electrons only narrowly without the gaps of over 5 eV, but those between two metals on one substrate didn't: they were 0.44 eV off against 0.38, though 70% of those measured at 0.2 eV or more had the right sign. The works were compared with those of 62 pairs, mostly from liquid drops on ceramics or glass and then raised by 28% (the median by which the solid metals' calculated surface energies exceed their liquids' measured surface tensions), and were 0.76 J/m² too high on average, most of all on nitrides, SiC and diamond, and their differences were worse than predicting none (1.04 against 0.54 J/m²). The dipole is unchecked. Where two metals' barriers were calculated to differ by 0.65 eV or more, the measured difference was typically a third of that, so a ranking of metals is the calculation's, and may not hold in real contacts. The 25 electron barriers that were calculated at 0.6 eV or less, with 1.5 eV or more for holes, were 0.5 eV too low on average. About a fifth of the library was added after this comparison: most of its magnets, ordered alloys and semimetals, every crystal of over 24 atoms, and those with Pr, Nd or a noble gas. Eleven electron barriers with those metals, seven of them Cr's, were then 0.77 eV off, or 0.43 without Cr on BN, which was 2.2 eV too low. Three more were stopped unfinished.", "properties": {"electron barrier": {"bar": "missed, with an error in a change of substrate of 0.63 eV, against a bar of 0.40 and 1.31 for predicting no change", "least_change_taken_as_resolved": "0.65 eV"}, "hole barrier": {"bar": "missed, with an error in a change of substrate of 0.80 eV, against a bar of 0.40 and 1.71 for predicting no change", "least_change_taken_as_resolved": "0.8 eV"}}, "failed": {"a barrier's change between two metals on one substrate": "an error of 0.44 eV, against a bar of 0.40 and 0.38 for predicting no change", "work of separation": "an error in a change of 1.04 J/m², against a bar of 0.45 and 0.54 for predicting no change"}}, "known_limit": "Against measurements of liquid metals on crystals with a gap, this method's works of separation did worse than predicting no change. They are those of ideal, clean faces, and can be many times the measured ones, above all on diamond, SiC and nitrides.", "warnings": ["Nothing tests how far the two crystals would react in time, or whether this interface could be grown. Other faces, endings or oxygen contents can give very different values."], "caution": "Some of these results are doubtful; see the notes after them.", "substrate": {"formula": "Cu2CdSiSe4", "space_group": "Pmn2_1", "lattice_lengths_A": [7.989, 6.775, 6.556], "face": "(110)", "cells_in_the_ending": 1, "outer_planes_before_relaxing": "CdSe, CuSe at 0.4 Å, CuSe at 1.3 Å, SiSe at 1.8 Å", "on_the_relaxed_bare_face": "each element's outermost atom lies at a depth of 0.0 Å for Se, 0.8 Å for Cd, 1.0 Å for Cu and 1.7 Å for Si", "hse06_gap_eV": 1.57, "r2scan_rvv10_gap_without_spin_orbit_coupling_eV": 0.8, "spin_orbit_coupling_included": true, "bare_ionisation_energy_eV": 5.45, "bare_electron_affinity_eV": 3.88}, "film": {"formula": "MoP2", "space_group": "Cmc2_1", "lattice_lengths_A": [3.156, 11.183, 4.99], "face": "(010)", "cells_in_the_ending": 1, "outer_planes_before_relaxing": "P, MoP at 1.3 Å", "on_the_relaxed_bare_face": "each element's outermost atom lies at a depth of 0.0 Å for P and 1.2 Å for Mo", "note": "The lattice lengths are the unstrained crystal's, and the bare levels the strained film's.", "bare_work_function_eV": 4.91}, "fit": "4 cells of MoP₂(010) on 1 of Cu₂CdSiSe₄(110), with [100] along [001], in 68.7 Å² and 152 atoms; the film is strained by +5.0% and +3.9% in the plane and −1.9% along its normal", "values": {"electron_barrier_eV": 0.91, "hole_barrier_eV": 0.67, "work_of_separation_J_per_m2": 0.57, "shortest_distance_across_A": 2.2, "interface_dipole_eV": 0.12}, "standard_errors": {}, "definitions": {"electron_barrier_eV": "The substrate's conduction edge less the Fermi level.", "hole_barrier_eV": "The Fermi level less the substrate's valence edge.", "work_of_separation_J_per_m2": "The energy to part the interface into two relaxed slabs, with the film still strained.", "shortest_distance_across_A": "The shortest distance between an atom of the substrate and one of the film.", "interface_dipole_eV": "How far joining raises the film's levels against the substrate's, from where a common vacuum level puts them."}, "search": ["the learned potential PET-MAD, with D3's dispersion, relaxed 32 placings, and has a work of separation of 0.74 J/m² for this one", "Cu₂CdSiSe₄ ends, before relaxing and in one cell of its face, in CdSe, CuSe at 0.4 Å, CuSe at 1.3 Å, SiSe at 1.8 Å", "MoP₂ ends, before relaxing and in one cell of its face, in P, MoP at 1.3 Å"], "other_endings": [], "bonding": "shortest distance across 2.20 Å (P–Cu, the film's atom first); contacts within 1.17 times their covalent radii and 0.7 Å of both atoms' shortest: P–Cu 5.8 per nm² at 2.20–2.33 Å, Mo–Se 1.5 per nm² at 2.71 Å, Mo–Cd 1.5 per nm² at 2.91 Å", "structure": {"cell_A": [[6.556, 0.0, 0.0], [0.0, 10.475, 0.0], [0.0, 0.0, 56.0]], "symbols": "Cd Se Cu Se Cu Se Si Se Se Si Se Cu Se Cu Se Cd Cd Se Cu Se Cu Se Si Se Se Si Se Cu Se Cu Se Cd Cd Se Cu Se Cu Se Si Se Se Si Se Cu Se Cu Se Cd Cd Se Cu Se Cu Se Si Se Se Si Se Cu Se Cu Se Cd Cd Se Cu Se Cu Se Si Se Se Si Se Cu Se Cu Se Cd P Mo P P Mo P P Mo P P Mo P P Mo P P Mo P P Mo P P Mo P P Mo P P Mo P P Mo P P Mo P P Mo P P Mo P P Mo P P Mo P P Mo P P Mo P P Mo P P Mo P P Mo P P Mo P P Mo P P Mo P", "substrate_atoms": 80, "positions_from_the_learned_potential_A": [[0.27, 10.16, 8.13], [2.7, 9.76, 7.32], [3.42, 1.25, 8.38], [5.62, 1.95, 7.85], [0.37, 6.19, 9.24], [2.52, 6.28, 8.44], [3.23, 8.33, 9.02], [5.54, 8.14, 9.13], [2.19, 2.75, 9.69], [6.46, 2.56, 9.87], [5.54, 4.61, 10.25], [3.09, 4.92, 10.29], [2.4, 9.07, 11.06], [6.55, 9.3, 10.99], [5.9, 1.08, 11.54], [3.24, 1.1, 11.51], [6.53, 5.53, 12.53], [2.63, 5.51, 12.54], [3.28, 7.8, 12.92], [5.67, 8.02, 12.95], [0.0, 1.91, 13.69], [2.39, 1.97, 13.91], [3.23, 4.08, 14.23], [5.52, 3.95, 14.38], [2.24, 8.82, 14.83], [6.5, 8.69, 14.98], [5.67, 0.32, 15.3], [3.28, 0.38, 15.52], [2.39, 4.74, 16.26], [0.0, 4.97, 16.29], [5.9, 7.25, 16.67], [3.25, 7.24, 16.68], [6.53, 1.15, 17.69], [2.63, 1.13, 17.71], [3.28, 3.42, 18.09], [5.67, 3.64, 18.11], [0.0, 8.0, 18.86], [2.39, 8.06, 19.08], [3.23, 10.18, 19.4], [5.52, 10.05, 19.55], [2.24, 4.43, 19.99], [6.5, 4.3, 20.15], [5.67, 6.42, 20.47], [3.28, 6.48, 20.69], [2.39, 0.36, 21.43], [0.0, 0.59, 21.45], [5.9, 2.87, 21.84], [3.25, 2.86, 21.85], [6.53, 7.24, 22.86], [2.63, 7.23, 22.88], [3.28, 9.51, 23.26], [5.67, 9.73, 23.28], [0.0, 3.62, 24.03], [2.39, 3.68, 24.24], [3.23, 5.79, 24.57], [5.52, 5.66, 24.72], [2.24, 0.05, 25.16], [6.5, 10.4, 25.31], [5.67, 2.04, 25.63], [3.28, 2.09, 25.85], [2.39, 6.46, 26.6], [0.0, 6.68, 26.62], [5.85, 8.97, 27.0], [3.17, 8.98, 27.12], [6.49, 2.85, 28.05], [2.6, 2.85, 27.99], [3.34, 5.09, 28.38], [5.7, 5.35, 28.46], [6.49, 9.74, 29.18], [2.32, 9.76, 29.54], [3.15, 1.37, 29.64], [5.42, 1.3, 29.93], [2.25, 6.37, 30.09], [6.54, 6.22, 30.43], [5.55, 8.2, 30.83], [3.35, 7.51, 31.87], [2.01, 2.55, 31.3], [6.24, 2.07, 32.07], [6.04, 4.74, 32.11], [3.28, 4.75, 32.13], [4.76, 4.66, 48.68], [3.12, 3.24, 47.48], [4.76, 6.49, 47.42], [4.76, 3.88, 45.81], [3.12, 5.85, 45.57], [4.76, 7.42, 44.44], [3.12, 4.82, 43.27], [4.76, 3.23, 42.15], [3.12, 6.52, 41.86], [6.4, 3.9, 40.38], [4.76, 5.86, 40.09], [3.12, 7.43, 38.96], [4.78, 4.81, 37.8], [3.11, 3.24, 36.68], [4.81, 6.49, 36.39], [4.73, 3.88, 34.9], [6.39, 5.85, 34.56], [4.7, 7.37, 33.68], [4.76, 9.9, 48.68], [3.12, 8.48, 47.48], [4.76, 1.25, 47.42], [4.76, 9.12, 45.81], [3.12, 0.61, 45.57], [4.76, 2.18, 44.44], [3.12, 10.05, 43.27], [4.76, 8.47, 42.15], [3.12, 1.28, 41.86], [6.4, 9.14, 40.38], [4.76, 0.62, 40.09], [3.12, 2.2, 38.96], [4.76, 10.04, 37.82], [3.12, 8.48, 36.68], [4.78, 1.28, 36.46], [4.76, 9.18, 34.88], [6.4, 0.62, 34.76], [4.68, 2.05, 33.65], [1.48, 4.66, 48.68], [6.4, 3.24, 47.48], [1.48, 6.49, 47.42], [1.49, 3.88, 45.81], [6.4, 5.85, 45.57], [1.48, 7.42, 44.44], [6.4, 4.82, 43.27], [1.48, 3.23, 42.15], [6.4, 6.52, 41.86], [3.12, 3.9, 40.38], [1.48, 5.86, 40.09], [6.4, 7.43, 38.96], [1.47, 4.82, 37.79], [6.42, 3.24, 36.66], [1.44, 6.51, 36.39], [1.52, 3.92, 34.84], [3.11, 5.85, 34.77], [1.58, 7.38, 33.49], [1.48, 9.9, 48.68], [6.4, 8.48, 47.48], [1.48, 1.25, 47.42], [1.49, 9.12, 45.81], [6.4, 0.61, 45.57], [1.48, 2.18, 44.44], [6.4, 10.05, 43.27], [1.48, 8.47, 42.15], [6.4, 1.28, 41.86], [3.12, 9.14, 40.38], [1.48, 0.62, 40.09], [6.4, 2.2, 38.96], [1.48, 10.03, 37.81], [6.4, 8.45, 36.65], [1.46, 1.28, 36.46], [1.49, 9.12, 34.84], [3.12, 0.61, 34.81], [1.54, 2.01, 33.68]], "relaxed_positions_A": [[0.27, 10.16, 8.13], [2.7, 9.76, 7.32], [3.42, 1.25, 8.38], [5.62, 1.95, 7.85], [0.37, 6.19, 9.24], [2.52, 6.28, 8.44], [3.23, 8.33, 9.02], [5.54, 8.14, 9.13], [2.19, 2.75, 9.69], [6.46, 2.56, 9.87], [5.54, 4.61, 10.25], [3.09, 4.92, 10.29], [2.4, 9.07, 11.06], [6.55, 9.3, 10.99], [5.9, 1.08, 11.54], [3.24, 1.1, 11.51], [6.53, 5.53, 12.53], [2.63, 5.51, 12.54], [3.28, 7.8, 12.92], [5.67, 8.02, 12.95], [0.0, 1.91, 13.69], [2.39, 1.97, 13.91], [3.23, 4.08, 14.23], [5.52, 3.95, 14.38], [2.24, 8.82, 14.83], [6.5, 8.69, 14.98], [5.67, 0.32, 15.3], [3.28, 0.38, 15.52], [2.39, 4.74, 16.26], [0.0, 4.97, 16.29], [5.9, 7.25, 16.67], [3.25, 7.24, 16.68], [6.53, 1.15, 17.69], [2.63, 1.13, 17.71], [3.28, 3.42, 18.09], [5.67, 3.64, 18.11], [0.0, 8.0, 18.86], [2.39, 8.06, 19.08], [3.23, 10.18, 19.4], [5.52, 10.05, 19.55], [2.24, 4.43, 19.99], [6.5, 4.3, 20.15], [5.67, 6.42, 20.47], [3.28, 6.48, 20.69], [2.39, 0.36, 21.43], [0.0, 0.59, 21.45], [5.9, 2.87, 21.84], [3.25, 2.86, 21.85], [6.53, 7.24, 22.86], [2.63, 7.23, 22.88], [3.28, 9.51, 23.26], [5.67, 9.73, 23.28], [0.0, 3.62, 24.03], [2.39, 3.68, 24.24], [3.23, 5.79, 24.57], [5.52, 5.66, 24.72], [2.24, 0.05, 25.16], [6.5, 10.4, 25.31], [5.67, 2.04, 25.63], [3.28, 2.09, 25.85], [2.39, 6.46, 26.6], [0.0, 6.68, 26.62], [5.86, 8.97, 27.03], [3.18, 8.98, 27.12], [6.55, 2.85, 28.05], [2.66, 2.9, 27.92], [3.33, 5.14, 28.43], [5.71, 5.35, 28.48], [6.51, 9.78, 29.22], [2.35, 9.81, 29.51], [3.19, 1.42, 29.6], [5.46, 1.34, 29.96], [2.24, 6.46, 30.09], [6.55, 6.21, 30.45], [5.47, 8.16, 30.89], [3.27, 7.28, 32.08], [2.02, 2.65, 31.13], [6.27, 2.06, 32.19], [6.14, 4.73, 32.18], [3.38, 4.65, 32.11], [4.72, 4.69, 48.72], [3.09, 3.27, 47.52], [4.73, 6.52, 47.46], [4.73, 3.91, 45.85], [3.09, 5.88, 45.61], [4.72, 7.45, 44.48], [3.08, 4.84, 43.31], [4.72, 3.26, 42.19], [3.08, 6.55, 41.9], [6.36, 3.93, 40.42], [4.72, 5.89, 40.13], [3.08, 7.46, 39.0], [4.73, 4.83, 37.85], [3.08, 3.27, 36.69], [4.75, 6.5, 36.43], [4.68, 3.89, 34.92], [6.38, 5.86, 34.63], [4.74, 7.39, 33.72], [4.72, 9.93, 48.72], [3.09, 8.51, 47.52], [4.73, 1.28, 47.46], [4.73, 9.15, 45.85], [3.09, 0.64, 45.61], [4.72, 2.21, 44.48], [3.08, 10.08, 43.31], [4.72, 8.5, 42.19], [3.08, 1.31, 41.9], [6.36, 9.17, 40.42], [4.72, 0.65, 40.13], [3.08, 2.23, 39.0], [4.72, 10.07, 37.86], [3.09, 8.49, 36.67], [4.73, 1.3, 36.51], [4.72, 9.21, 34.92], [6.36, 0.65, 34.81], [4.6, 2.09, 33.66], [1.45, 4.69, 48.72], [6.37, 3.27, 47.52], [1.45, 6.52, 47.46], [1.45, 3.91, 45.85], [6.37, 5.88, 45.61], [1.45, 7.45, 44.48], [6.36, 4.84, 43.31], [1.44, 3.26, 42.19], [6.36, 6.55, 41.9], [3.08, 3.93, 40.42], [1.44, 5.89, 40.13], [6.36, 7.46, 39.0], [1.44, 4.85, 37.84], [6.37, 3.26, 36.68], [1.44, 6.52, 36.43], [1.51, 3.92, 34.87], [3.09, 5.88, 34.74], [1.44, 7.46, 33.5], [1.45, 9.93, 48.72], [6.37, 8.51, 47.52], [1.45, 1.28, 47.46], [1.45, 9.15, 45.85], [6.37, 0.64, 45.61], [1.45, 2.21, 44.48], [6.36, 10.08, 43.31], [1.44, 8.5, 42.19], [6.36, 1.31, 41.9], [3.08, 9.17, 40.42], [1.44, 0.65, 40.13], [6.36, 2.23, 39.0], [1.44, 10.06, 37.86], [6.36, 8.49, 36.68], [1.42, 1.29, 36.52], [1.43, 9.13, 34.9], [3.05, 0.64, 34.85], [1.46, 2.03, 33.7]], "largest_force_eV_per_A": 0.078}, "notes_on_the_results": {"warnings": ["The joined cell has rearranged, moving an atom of Cu in Cu₂CdSiSe₄ by 1.4 Å, and another search could end elsewhere."]}, "run_times": ["structure search with the learned potential PET-MAD and D3 (152 atoms): 221 s on 16 vCPUs (AMD EPYC).", "r²SCAN+rVV10 potentials and edges of a bulk crystal in our DFT code (16 atoms): 9 s on 16 vCPUs (AMD EPYC).", "HSE06 band edges of a bulk crystal in our DFT code (16 atoms): 16 s on 16 vCPUs (AMD EPYC).", "r²SCAN+rVV10 relaxation of a slab in our DFT code, 3 runs (72 to 152 atoms): 141 to 840 s each on 16 vCPUs (Intel Xeon).", "r²SCAN+rVV10 single point of a slab in our DFT code (152 atoms): 420 s on 60 vCPUs (Intel Xeon).", "r²SCAN+rVV10 single point of a slab in our DFT code, 2 runs (72 to 80 atoms): 45 to 408 s each on 16 vCPUs (Intel Xeon)."]}